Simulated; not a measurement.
{"material": "Pnma TaVO₅(010) on Fm-3m ThO₂(111)", "family": "junctions of semiconductors and insulators", "design": {"substrate": "ThO2", "film": "TaVO5", "fit": 1}, "method": "One abrupt interface between two stoichiometric slabs in vacuum, at 0 K, with the film strained to the substrate. Indices are on the axes of each space group's standard setting. Each crystal was relaxed beforehand in r²SCAN+rVV10 in VASP. The learned potential PET-MAD ranked its faces and endings, and with D3 chose the arrangement, and but for magnetic metals and some other magnets set the film's thinning and inner displacements and each slab's far face, which DFT holds as they are. r²SCAN+rVV10 in our DFT code (PAW, 480 eV, dipole correction) relaxed up to 6 Å on each side of the interface, and the same atoms of each slab alone, for up to three pairs of endings. The values are those of the pair with the highest work of separation less the cost of its two cuts, which is the potential's less what the bare slabs gain in DFT. Band edges are those of the unstrained bulk crystals in HSE06, plus any spin–orbit shift from r²SCAN in VASP, lined up by the atoms' potentials in each slab's middle, and followed to the interface along any field there.", "check_against_measurements": {"summary": "The valence offsets were compared with published measurements on 103 pairs, whatever face was measured, and the conduction offsets on 40, many of them derived from measured gaps. They were 0.91 and 0.93 eV off (root mean square). Half of the valence offsets were within 0.38 eV, but 19 missed by over 1 eV, and the worst by 3.9 eV. Sorted afterwards, those with a face that is said to be made neutral by a partly filled plane, or with a warning of a field, did no better than predicting no change, and those with a gap of over 6 eV were about 1.2 eV off. The work and the dipole are unchecked. About a fifth of the library was added after this comparison: most of its magnets, ordered alloys and semimetals, every crystal of over 24 atoms, and those with Pr, Nd or a noble gas.", "properties": {"valence offset": {"bar": "missed, with a mean error in a change of 0.92 eV, against a bar of 0.35 and 1.76 for predicting no change", "least_change_taken_as_resolved": "0.95 eV"}, "conduction offset": {"bar": "missed, with a mean error in a change of 0.70 eV, against a bar of 0.35 and 1.42 for predicting no change", "least_change_taken_as_resolved": "0.95 eV"}}}, "known_limit": "Our DFT code often warns that a k-mesh, which is shifted off Γ, lacks the crystal's symmetry. For 107 bulk crystals with that warning, the HSE06 gaps were within 0.1 eV of VASP's. Its effect on the slabs is untested.", "warnings": ["Only those faces of TaVO₅ that have small cells were tried, so it may have one of lower energy.", "Nothing tests how far the two crystals would react in time, or whether this interface could be grown. Other faces, endings or oxygen contents can give very different values."], "caution": "Some of these results are doubtful; see the notes after them.", "substrate": {"formula": "ThO2", "space_group": "Fm-3m", "lattice_lengths_A": [5.59, 5.59, 5.59], "face": "(111)", "cells_in_the_ending": 1, "outer_planes_before_relaxing": "O, Th at 0.8 Å, O at 1.6 Å", "on_the_relaxed_bare_face": "each element's outermost atom lies at a depth of 0.0 Å for O and 0.8 Å for Th", "hse06_gap_eV": 6.03, "r2scan_rvv10_gap_without_spin_orbit_coupling_eV": 4.88, "spin_orbit_coupling_included": true, "bare_ionisation_energy_eV": 6.94, "bare_electron_affinity_eV": 0.91}, "film": {"formula": "TaVO5", "space_group": "Pnma", "lattice_lengths_A": [11.886, 5.54, 6.951], "face": "(010)", "cells_in_the_ending": 1, "outer_planes_before_relaxing": "O₃, Ta₂V₂O₄ at 1.4 Å, O₆ at 2.8 Å (the cut goes through a plane of O₆, and leaves it partly filled, with O₃)", "on_the_relaxed_bare_face": "each element's outermost atom lies at a depth of 0.0 Å for O, 1.5 Å for V and 1.5 Å for Ta", "note": "The lattice lengths are the unstrained crystal's, and the bare levels the strained film's.", "hse06_gap_eV": 3.5, "r2scan_rvv10_gap_without_spin_orbit_coupling_eV": 2.52, "spin_orbit_coupling_included": true, "bare_ionisation_energy_eV": 9.5, "bare_electron_affinity_eV": 6.0}, "fit": "1 cell of TaVO₅(010) on 6 of ThO₂(111), with [001] along [1-21], in 81.2 Å² and 206 atoms; the film is strained by −0.2% and −1.5% in the plane and +0.8% along its normal", "values": {"valence_offset_eV": -0.92, "conduction_offset_eV": -3.45, "work_of_separation_J_per_m2": 1.23, "shortest_distance_across_A": 1.76, "interface_dipole_eV": 1.64, "alignment": "staggered (type II), with the lower conduction edge in TaVO₅ and the higher valence edge in ThO₂"}, "standard_errors": {}, "definitions": {"valence_offset_eV": "The film's valence edge less the substrate's.", "conduction_offset_eV": "The film's conduction edge less the substrate's.", "work_of_separation_J_per_m2": "The energy to part the interface into two relaxed slabs, with the film still strained.", "shortest_distance_across_A": "The shortest distance between an atom of the substrate and one of the film.", "interface_dipole_eV": "How far joining raises the film's levels against the substrate's, from where a common vacuum level puts them."}, "search": ["the learned potential PET-MAD, with D3's dispersion, relaxed 32 placings, and has a work of separation of 1.31 J/m² for this one", "ThO₂ ends, before relaxing and in one cell of its face, in O, Th at 0.8 Å, O at 1.6 Å", "TaVO₅ ends, before relaxing and in one cell of its face, in O₃, Ta₂V₂O₄ at 1.4 Å, O₆ at 2.8 Å (the cut goes through a plane of O₆, and leaves it partly filled, with O₃)"], "other_endings": [], "bonding": "shortest distance across 1.76 Å (V–O, the film's atom first); contacts within 1.17 times their covalent radii and 0.7 Å of both atoms' shortest: V–O 1.2 per nm² at 1.76 Å, Ta–O 1.2 per nm² at 1.91 Å, O–Th 9.9 per nm² at 2.43–2.90 Å", "structure": {"cell_A": [[0.0, 6.846, 0.0], [-11.857, 0.0, 0.0], [0.0, 0.0, 51.2]], "symbols": "O Th O O Th O O Th O O Th O O Th O O Th O O Th O O Th O O Th O O Th O O Th O O Th O O Th O O Th O O Th O O Th O O Th O O Th O O Th O O Th O O Th O O Th O O Th O O Th O O Th O O Th O O Th O O Th O O Th O O Th O O Th O O Th O O Th O O Th O O Th O O Th O O O O Ta Ta V V O O O O O O O O O O Ta Ta V V O O O O O O O O O O Ta Ta V V O O O O O O O O O O Ta Ta V V O O O O O O O O O O Ta Ta V V O O O O O O O O O O Ta Ta V V O O O O O O O O O O Ta Ta V V O O O O O O O", "substrate_atoms": 108, "positions_from_the_learned_potential_A": [[-7.91, 0.0, 6.59], [-5.93, 1.14, 7.32], [-7.91, 2.28, 8.16], [-5.93, 1.14, 9.67], [-7.91, 2.28, 10.49], [-7.9, 0.0, 11.31], [-7.9, 2.28, 12.92], [-7.9, 0.0, 13.73], [-5.93, 1.14, 14.53], [-7.9, 0.0, 16.15], [-5.93, 1.14, 16.95], [-7.9, 2.28, 17.76], [-5.92, 1.13, 19.34], [-7.91, 2.3, 20.18], [-7.91, 0.07, 20.9], [-7.98, 2.28, 22.55], [-7.84, 0.12, 23.44], [-5.85, 1.1, 24.03], [-9.89, 3.42, 6.59], [-7.91, 4.56, 7.32], [-9.88, 5.71, 8.16], [-7.9, 4.56, 9.67], [-9.88, 5.7, 10.49], [-9.88, 3.42, 11.31], [-9.88, 5.7, 12.92], [-9.88, 3.42, 13.73], [-7.9, 4.56, 14.53], [-9.88, 3.42, 16.15], [-7.9, 4.56, 16.95], [-9.88, 5.7, 17.76], [-7.9, 4.58, 19.35], [-9.86, 5.73, 20.22], [-9.87, 3.51, 20.99], [-9.71, 5.76, 22.68], [-9.94, 3.47, 23.42], [-7.94, 3.91, 24.73], [-3.96, 0.0, 6.59], [-1.98, 1.14, 7.32], [-3.95, 2.28, 8.16], [-1.98, 1.14, 9.67], [-3.95, 2.28, 10.49], [-3.95, 0.0, 11.31], [-3.95, 2.28, 12.92], [-3.95, 0.0, 13.73], [-1.98, 1.14, 14.53], [-3.95, 0.0, 16.15], [-1.98, 1.14, 16.95], [-3.95, 2.28, 17.76], [-1.98, 1.12, 19.37], [-3.95, 2.26, 20.2], [-4.04, 6.8, 21.04], [-3.98, 2.25, 22.48], [-3.83, 0.04, 23.38], [-1.92, 1.25, 23.77], [-5.93, 3.42, 6.59], [-3.96, 4.56, 7.32], [-5.93, 5.71, 8.16], [-3.95, 4.56, 9.67], [-5.93, 5.7, 10.49], [-5.93, 3.42, 11.31], [-5.93, 5.7, 12.92], [-5.93, 3.42, 13.73], [-3.95, 4.56, 14.53], [-5.93, 3.42, 16.15], [-3.95, 4.56, 16.95], [-5.93, 5.7, 17.76], [-3.95, 4.54, 19.36], [-5.96, 5.69, 20.23], [-5.94, 3.38, 20.96], [-6.34, 5.53, 22.58], [-5.89, 3.34, 23.37], [-4.05, 4.64, 23.54], [-0.0, 0.0, 6.59], [-9.88, 1.14, 7.32], [-0.0, 2.28, 8.16], [-9.88, 1.14, 9.67], [-0.0, 2.28, 10.49], [-11.86, 6.85, 11.31], [-11.86, 2.28, 12.92], [-11.86, 6.85, 13.73], [-9.88, 1.14, 14.53], [-11.86, 6.85, 16.15], [-9.88, 1.14, 16.95], [-11.86, 2.28, 17.76], [-9.89, 1.18, 19.35], [-11.83, 2.28, 20.22], [-11.8, 6.82, 20.97], [-11.61, 2.17, 22.54], [-0.09, 6.81, 23.39], [-9.8, 1.2, 24.53], [-1.98, 3.42, 6.59], [-0.0, 4.56, 7.32], [-1.98, 5.71, 8.16], [-11.86, 4.56, 9.67], [-1.98, 5.7, 10.49], [-1.98, 3.42, 11.31], [-1.98, 5.7, 12.92], [-1.98, 3.42, 13.73], [-11.86, 4.56, 14.53], [-1.98, 3.42, 16.15], [-11.86, 4.56, 16.95], [-1.98, 5.7, 17.76], [-11.85, 4.55, 19.34], [-1.97, 5.68, 20.16], [-1.93, 3.39, 21.01], [-1.93, 5.77, 22.38], [-2.03, 3.52, 23.41], [-11.84, 4.57, 23.8], [-3.77, 2.44, 44.22], [-9.8, 1.5, 44.27], [-1.7, 0.21, 44.61], [-7.26, 4.99, 42.74], [-1.5, 6.25, 43.1], [-4.0, 3.56, 43.15], [-9.8, 0.42, 43.13], [-5.73, 4.24, 43.48], [-11.37, 6.56, 42.97], [-2.81, 4.8, 43.37], [-8.57, 5.95, 43.66], [-6.61, 6.3, 41.64], [-0.83, 4.76, 41.62], [-8.09, 3.75, 41.71], [-2.32, 0.51, 41.78], [-9.3, 1.24, 41.63], [-3.8, 2.82, 41.57], [-8.91, 2.61, 40.27], [-2.92, 1.54, 40.31], [-0.38, 3.99, 40.26], [-6.26, 0.3, 40.12], [-10.53, 3.59, 40.39], [-4.6, 0.42, 40.12], [-1.26, 2.51, 40.18], [-7.02, 1.78, 40.14], [-3.81, 2.71, 38.92], [-9.6, 1.4, 38.91], [-2.3, 0.39, 38.87], [-8.21, 3.79, 38.89], [-0.78, 4.9, 38.89], [-6.82, 6.18, 38.87], [-7.53, 4.87, 37.49], [-1.57, 6.14, 37.49], [-4.13, 3.57, 37.5], [-10.04, 0.56, 37.5], [-5.8, 3.97, 37.48], [-11.73, 0.27, 37.49], [-3.17, 4.98, 37.49], [-9.25, 5.92, 37.49], [-6.83, 6.18, 36.11], [-0.76, 4.87, 36.13], [-8.22, 3.79, 36.1], [-2.27, 0.35, 36.07], [-9.6, 1.4, 36.08], [-3.79, 2.68, 36.1], [-8.9, 2.71, 34.7], [-3.01, 1.43, 34.7], [-0.45, 4.01, 34.71], [-6.39, 0.17, 34.7], [-10.63, 3.61, 34.69], [-4.7, 0.46, 34.7], [-1.41, 2.6, 34.7], [-7.19, 1.66, 34.7], [-3.81, 2.71, 33.33], [-9.6, 1.4, 33.33], [-2.3, 0.39, 33.28], [-8.21, 3.79, 33.3], [-0.78, 4.9, 33.31], [-6.82, 6.18, 33.28], [-7.53, 4.87, 31.91], [-1.57, 6.14, 31.91], [-4.13, 3.57, 31.91], [-10.04, 0.56, 31.91], [-5.8, 3.97, 31.9], [-11.73, 0.27, 31.91], [-3.17, 4.98, 31.91], [-9.25, 5.92, 31.91], [-6.88, 6.25, 30.55], [-0.73, 4.81, 30.57], [-8.11, 3.77, 30.39], [-2.15, 0.3, 30.34], [-9.51, 1.36, 30.48], [-3.73, 2.62, 30.57], [-8.84, 2.6, 29.1], [-3.06, 1.46, 29.17], [-0.38, 3.98, 29.17], [-6.33, 0.05, 29.11], [-10.67, 3.38, 29.24], [-4.64, 0.34, 29.28], [-1.53, 2.74, 28.96], [-7.23, 1.5, 28.81], [-4.3, 2.63, 27.98], [-9.66, 1.41, 27.57], [-2.44, 0.75, 27.46], [-8.48, 3.84, 27.61], [-0.45, 5.07, 27.8], [-6.47, 5.73, 27.89], [-7.41, 4.76, 26.38], [-1.61, 6.13, 26.72], [-4.05, 3.69, 26.7], [-10.54, 1.48, 26.12], [-5.62, 4.11, 25.9], [-0.03, 0.32, 26.02], [-3.16, 5.03, 27.31], [-7.97, 6.35, 25.72], [-2.07, 5.74, 24.99], [-11.03, 3.01, 25.88], [-3.15, 2.93, 25.56]], "relaxed_positions_A": [[-7.91, 0.0, 6.59], [-5.93, 1.14, 7.32], [-7.91, 2.28, 8.16], [-5.93, 1.14, 9.67], [-7.91, 2.28, 10.49], [-7.9, 0.0, 11.31], [-7.9, 2.28, 12.92], [-7.9, 0.0, 13.73], [-5.93, 1.14, 14.53], [-7.9, 0.0, 16.15], [-5.93, 1.14, 16.95], [-7.9, 2.28, 17.76], [-5.93, 1.14, 19.37], [-7.91, 2.29, 20.18], [-7.9, 0.05, 20.97], [-7.98, 2.28, 22.61], [-7.82, 0.11, 23.45], [-5.86, 1.14, 24.09], [-9.89, 3.42, 6.59], [-7.91, 4.56, 7.32], [-9.88, 5.71, 8.16], [-7.9, 4.56, 9.67], [-9.88, 5.7, 10.49], [-9.88, 3.42, 11.31], [-9.88, 5.7, 12.92], [-9.88, 3.42, 13.73], [-7.9, 4.56, 14.53], [-9.88, 3.42, 16.15], [-7.9, 4.56, 16.95], [-9.88, 5.7, 17.76], [-7.91, 4.57, 19.38], [-9.86, 5.73, 20.2], [-9.88, 3.49, 21.03], [-9.72, 5.76, 22.72], [-9.96, 3.48, 23.39], [-7.94, 4.09, 24.71], [-3.96, 0.0, 6.59], [-1.98, 1.14, 7.32], [-3.95, 2.28, 8.16], [-1.98, 1.14, 9.67], [-3.95, 2.28, 10.49], [-3.95, 0.0, 11.31], [-3.95, 2.28, 12.92], [-3.95, 0.0, 13.73], [-1.98, 1.14, 14.53], [-3.95, 0.0, 16.15], [-1.98, 1.14, 16.95], [-3.95, 2.28, 17.76], [-1.97, 1.13, 19.39], [-3.95, 2.27, 20.18], [-4.02, 6.81, 21.02], [-3.98, 2.25, 22.51], [-3.9, 0.0, 23.36], [-1.97, 1.21, 23.88], [-5.93, 3.42, 6.59], [-3.96, 4.56, 7.32], [-5.93, 5.71, 8.16], [-3.95, 4.56, 9.67], [-5.93, 5.7, 10.49], [-5.93, 3.42, 11.31], [-5.93, 5.7, 12.92], [-5.93, 3.42, 13.73], [-3.95, 4.56, 14.53], [-5.93, 3.42, 16.15], [-3.95, 4.56, 16.95], [-5.93, 5.7, 17.76], [-3.96, 4.55, 19.38], [-5.96, 5.7, 20.2], [-5.95, 3.41, 21.0], [-6.18, 5.63, 22.63], [-5.85, 3.36, 23.37], [-4.01, 4.6, 23.7], [-0.0, 0.0, 6.59], [-9.88, 1.14, 7.32], [-0.0, 2.28, 8.16], [-9.88, 1.14, 9.67], [-0.0, 2.28, 10.49], [-11.86, 6.85, 11.31], [-11.86, 2.28, 12.92], [-11.86, 6.85, 13.73], [-9.88, 1.14, 14.53], [-11.86, 6.85, 16.15], [-9.88, 1.14, 16.95], [-11.86, 2.28, 17.76], [-9.88, 1.17, 19.38], [-11.85, 2.28, 20.2], [-11.81, 6.82, 21.0], [-11.68, 2.19, 22.59], [-0.14, 6.8, 23.38], [-9.79, 1.23, 24.59], [-1.98, 3.42, 6.59], [-0.0, 4.56, 7.32], [-1.98, 5.71, 8.16], [-11.86, 4.56, 9.67], [-1.98, 5.7, 10.49], [-1.98, 3.42, 11.31], [-1.98, 5.7, 12.92], [-1.98, 3.42, 13.73], [-11.86, 4.56, 14.53], [-1.98, 3.42, 16.15], [-11.86, 4.56, 16.95], [-1.98, 5.7, 17.76], [-11.85, 4.56, 19.37], [-1.97, 5.68, 20.15], [-1.94, 3.39, 21.02], [-1.96, 5.75, 22.44], [-2.01, 3.47, 23.42], [-11.84, 4.57, 23.87], [-3.8, 2.45, 44.21], [-9.83, 1.5, 44.26], [-1.72, 0.21, 44.61], [-7.29, 4.99, 42.73], [-1.52, 6.26, 43.1], [-4.02, 3.56, 43.15], [-9.82, 0.42, 43.12], [-5.76, 4.25, 43.47], [-11.4, 6.57, 42.96], [-2.83, 4.81, 43.37], [-8.59, 5.95, 43.65], [-6.63, 6.3, 41.63], [-0.85, 4.77, 41.62], [-8.12, 3.75, 41.7], [-2.34, 0.51, 41.78], [-9.33, 1.24, 41.63], [-3.83, 2.82, 41.57], [-8.94, 2.61, 40.27], [-2.94, 1.55, 40.3], [-0.41, 3.99, 40.25], [-6.28, 0.3, 40.11], [-10.55, 3.6, 40.38], [-4.62, 0.42, 40.11], [-1.28, 2.51, 40.17], [-7.04, 1.78, 40.14], [-3.83, 2.72, 38.91], [-9.63, 1.4, 38.9], [-2.32, 0.39, 38.86], [-8.23, 3.79, 38.88], [-0.81, 4.91, 38.89], [-6.85, 6.18, 38.86], [-7.55, 4.88, 37.49], [-1.59, 6.15, 37.48], [-4.15, 3.58, 37.49], [-10.06, 0.57, 37.49], [-5.82, 3.97, 37.48], [-11.75, 0.28, 37.49], [-3.19, 4.99, 37.49], [-9.27, 5.92, 37.49], [-6.85, 6.18, 36.11], [-0.79, 4.87, 36.12], [-8.24, 3.8, 36.09], [-2.29, 0.36, 36.07], [-9.62, 1.41, 36.08], [-3.81, 2.69, 36.09], [-8.92, 2.71, 34.69], [-3.03, 1.44, 34.69], [-0.47, 4.02, 34.7], [-6.42, 0.18, 34.69], [-10.66, 3.61, 34.69], [-4.72, 0.47, 34.7], [-1.43, 2.61, 34.69], [-7.21, 1.67, 34.69], [-3.83, 2.72, 33.33], [-9.63, 1.4, 33.32], [-2.32, 0.39, 33.27], [-8.23, 3.79, 33.3], [-0.81, 4.91, 33.3], [-6.85, 6.18, 33.28], [-7.55, 4.88, 31.9], [-1.59, 6.15, 31.9], [-4.15, 3.58, 31.91], [-10.06, 0.57, 31.9], [-5.82, 3.97, 31.89], [-11.75, 0.28, 31.9], [-3.19, 4.99, 31.9], [-9.27, 5.92, 31.9], [-6.86, 6.32, 30.67], [-0.73, 4.82, 30.61], [-8.13, 3.81, 30.42], [-2.18, 0.29, 30.37], [-9.52, 1.38, 30.51], [-3.74, 2.61, 30.61], [-8.83, 2.62, 29.05], [-3.07, 1.46, 29.13], [-0.38, 3.96, 29.21], [-6.33, 0.07, 29.19], [-10.66, 3.38, 29.31], [-4.63, 0.32, 29.32], [-1.5, 2.7, 29.04], [-7.2, 1.55, 28.88], [-4.3, 2.65, 28.07], [-9.63, 1.4, 27.65], [-2.44, 0.76, 27.47], [-8.5, 3.87, 27.62], [-0.45, 5.01, 27.85], [-6.53, 5.74, 28.03], [-7.42, 4.83, 26.39], [-1.59, 6.11, 26.74], [-4.05, 3.74, 26.79], [-10.53, 1.46, 26.17], [-5.62, 4.19, 25.99], [0.01, 0.27, 26.1], [-3.15, 5.04, 27.45], [-7.88, 6.48, 25.83], [-2.07, 5.68, 25.08], [-11.11, 2.95, 25.99], [-3.12, 2.97, 25.69]], "largest_force_eV_per_A": 0.022}, "notes_on_the_results": {"warnings": ["TaVO₅'s bare levels, and so the dipole, are those of its partly filled plane, and may be far from a real surface's. So may the line-up, where the crystals hardly bond.", "The joined cell has rearranged, moving an atom of O in TaVO₅ by 2.4 Å, and another search could end elsewhere.", "The crystals have begun to react or mix, and the values include that. These atoms have lost at least half of their shortest bonds to their own crystal, and are bonded to the other: 1 O of TaVO₅ (from V to Th)."]}, "run_times": ["structure search with the learned potential PET-MAD and D3 (206 atoms): 680 s on 16 vCPUs (AMD EPYC).", "r²SCAN+rVV10 potentials and edges of a bulk crystal in our DFT code, 2 runs (3 to 28 atoms): 4 to 12 s each on 16 vCPUs (AMD EPYC, Intel Xeon).", "HSE06 band edges of a bulk crystal in our DFT code (3 atoms): 6 s on 16 vCPUs (AMD EPYC).", "HSE06 band edges of a bulk crystal in our DFT code (28 atoms): 8 s on 60 vCPUs (AMD EPYC).", "r²SCAN+rVV10 relaxation of a slab in our DFT code, 3 runs (98 to 206 atoms): 92 to 1,774 s each on 16 vCPUs (AMD EPYC, Intel Xeon).", "r²SCAN+rVV10 single point of a slab in our DFT code, 3 runs (98 to 206 atoms): 33 to 247 s each on 16 vCPUs (AMD EPYC, Intel Xeon)."]}